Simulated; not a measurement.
{"formula": "TiMnAl6", "space_group": "P4/mmm", "property": "Bader charges", "method": {"name": "r²SCAN, with Bader's analysis of the density", "program": "our DFT code", "known_error": "In our tests on over 100 crystals, our DFT code's and VASP's mean charges of an element differed by 0.01 e in the median, and by about 0.3 e at most, in perchlorates, where our DFT code's match a calculation with all the electrons."}, "notes": ["Sites are numbered by element in the order of the structure's list, and are given only where an element's atoms differ by 0.05 e or more.", "A Bader charge is not an oxidation state: in a salt it's usually smaller, and in an alloy it also counts how the atoms share the space.", "Our own script averages the atoms' charges, and gives any maximum of the density on a bond between two like atoms of a non-metal or metalloid to those atoms.", "Electrons between the atoms, as in an electride, count as an atom's unless the density has a maximum there.", "The remaining notes are on the crystal's structure and ground state.", "r²SCAN can give a metal moments that are too large, or that the real one lacks, and can choose the wrong order."], "values": {"mean_charges_e": {"Ti": 0.88, "Mn": -0.88, "Al": 0.0}, "charges_of_unlike_sites_e": {"Al1": 0.44, "Al2": -0.27, "Al3": -0.04}, "mean_basin_volumes_Å3": {"Ti": 12.0, "Mn": 17.6, "Al": 14.9}}, "structure": {"cell": {"a": 3.811, "c": 8.181}, "sites": [["Ti", "1a", 0, 0, 0], ["Mn", "1d", 0.5, 0.5, 0.5], ["Al", "1b", 0, 0, 0.5], ["Al", "1c", 0.5, 0.5, 0], ["Al", "4i", 0, 0.5, 0.2574]], "relaxed_in": "r²SCAN", "starting_structure": "a guess, made by putting other elements into another crystal's structure, and relaxing or resizing it with learned potentials"}, "ground_state": {"method": "r²SCAN", "program": "our DFT code", "energy_above_hull_meV_per_atom": 0, "magnetic_order": "antiferromagnetic"}, "run_times": {"this_property": ["Our DFT code, r²SCAN single point with Bader charges (16 atoms, 392 k-points, spin-polarised): 22 s on 16 vCPUs (AMD EPYC)."]}}